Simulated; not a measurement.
{"formula": "LaYPt2Ge4", "space_group": "Immm", "property": "orbital make-up of the electronic states", "method": {"name": "r²SCAN, with Löwdin's projections of the states", "program": "our DFT code", "known_error": "In our tests on 61 crystals, our DFT code and VASP agreed within 0.05 eV on a centre and 1 point on a share nine times in ten, but another choice of orbitals often changes a share by 10 to 60% of itself, and typically moves a centre by 0.1 eV, or by 0.3 for an early metal's d and 0.7 for a metal's p."}, "notes": ["Our DFT code projects the states on free atoms' orbitals, made orthogonal by Löwdin's method, and our own script averages over energy, so counts and shares are approximate.", "A shell's centre is the mean energy of the middle 80% of its filled states, over all its element's atoms, and its marks are the means around their 10% and 90% points. Its count includes its share of the bonds, so a formally empty shell has one too.", "Energies are from the Fermi level, and states are counted down to −12 eV, or −17 for La 5d, Y 4d, Ge 4s and Ge 4p. A shell may have gaps between its marks, so its centre is a mean and needn't be a level. Weight in a distant band can pull a mark far out, and the centre too.", "Densities of states are of both spins, and are converged to about 5%, except beside narrow peaks and in dips. Those at the Fermi level are averaged over about 0.1 eV, so beside a steep edge they take in its tail.", "The rest of the states lies in shells that aren't named, such as most elements' outer s, or in no orbital, as between the atoms. Most metals' empty p shells aren't projected on, so their neighbours' counts and shares take in part of that weight.", "The d shells of La and Y are wide enough to take in part of the neighbours' states, so their weight in the filled states and at the Fermi level can be too high.", "The f shell of La is empty in the free atom, so its count is mixed in from other states, and its weight in the filled states and at the Fermi level depends much on the projection.", "These states are calculated without spin–orbit coupling, which would split Pt 5d."], "values": {"filled_shells": {"La 5d": {"electrons_per_atom": 2.1, "centre_eV": -2.61, "lower_mark_eV": -8.1, "upper_mark_eV": -0.5}, "La 4f": {"electrons_per_atom": 0.2, "centre_eV": -1.83, "lower_mark_eV": -5.6, "upper_mark_eV": -0.2}, "Y 4d": {"electrons_per_atom": 2.2, "centre_eV": -3.19, "lower_mark_eV": -9.0, "upper_mark_eV": -0.6}, "Pt 5d": {"electrons_per_atom": 8.9, "centre_eV": -4.21, "lower_mark_eV": -6.0, "upper_mark_eV": -2.3}, "Ge 4s": {"electrons_per_atom": 1.4, "centre_eV": -8.99, "lower_mark_eV": -11.2, "upper_mark_eV": -3.2}, "Ge 4p": {"electrons_per_atom": 2.8, "centre_eV": -3.45, "lower_mark_eV": -7.1, "upper_mark_eV": -0.9}}, "states_at_the_fermi_level_per_eV_per_atom": 0.31, "mean_states_per_eV_per_atom_in_ranges_from_the_fermi_level": {"−1.5 to 0 eV": 0.46, "−0.3 to 0 eV": 0.28, "0 to 0.3 eV": 0.3, "0 to 1.5 eV": 0.32}, "shares_at_the_fermi_level_percent": {"Ge 4p": 37, "La 5d": 18, "Y 4d": 15, "Pt 5d": 13, "Ge 4s": 5, "La 4f": 4, "the rest": 7}, "states_at_the_fermi_level_per_eV_per_atom_of_its_element": {"La 5d": 0.45, "La 4f": 0.097, "Y 4d": 0.37, "Pt 5d": 0.16, "Ge 4s": 0.031, "Ge 4p": 0.23}}, "structure": {"cell": {"a": 4.42, "b": 8.747, "c": 16.565}, "sites": [["La", "4g", 0, 0.2432, 0], ["Y", "4i", 0, 0, 0.202], ["Pt", "8l", 0, 0.2465, 0.348], ["Ge", "4i", 0, 0, 0.4262], ["Ge", "4j", 0.5, 0, 0.0757], ["Ge", "8l", 0, 0.3502, 0.2008]], "relaxed_in": "r²SCAN", "starting_structure": "a guess, made by putting other elements into another crystal's structure, and relaxing or resizing it with learned potentials"}, "ground_state": {"method": "r²SCAN", "program": "our DFT code", "energy_above_hull_meV_per_atom": 0, "magnetic_order": "none"}, "notes_on_the_results": {"notes": ["Within 1.5 eV of the Fermi level the density of states, per eV and atom and averaged over about 0.1 eV, is highest (0.77) at −1.25 eV. Within 1.5 eV of the Fermi level it is lowest (0.24) at +0.45 eV."]}, "run_times": {"this_property": ["Our DFT code, r²SCAN single point with density of states (16 atoms, 8×8×8 k-mesh, 15×15×15 k-mesh for the density of states): 2.2 min on 16 vCPUs (AMD EPYC)."]}}